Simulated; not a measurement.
{"material": "P-6m2 NbN(10-10) on Ia-3 Lu₂O₃(110)", "family": "metals on semiconductors and insulators", "design": {"substrate": "Lu2O3", "film": "NbN P-6m2", "fit": 1}, "method": "One abrupt interface between two stoichiometric slabs in vacuum, at 0 K, with the film strained to the substrate. Indices are on the axes of each space group's standard setting. Each crystal was relaxed beforehand in r²SCAN+rVV10 in VASP. The learned potential PET-MAD ranked its faces and endings, and with D3 chose the arrangement, and but for magnetic metals and some other magnets set the film's thinning and inner displacements and each slab's far face, which DFT holds as they are. r²SCAN+rVV10 in our DFT code (PAW, 480 eV, dipole correction) relaxed up to 6 Å on each side of the interface, and the same atoms of each slab alone, for up to three pairs of endings. The values are those of the pair with the highest work of separation less the cost of its two cuts, which is the potential's less what the bare slabs gain in DFT. Band edges are those of the unstrained bulk crystals in HSE06, plus any spin–orbit shift from r²SCAN in VASP, lined up by the atoms' potentials in each slab's middle, and followed to the interface along any field there.", "check_against_measurements": {"summary": "The barriers were compared with published measurements on 249 pairs, whatever face was measured and with a pair's two barriers related by its measured gap, and were 0.45 eV off for electrons and 0.53 for holes (root mean square), with the largest misses on wide gaps. Their differences between two substrates under one metal beat predicting none, though for electrons only narrowly without the gaps of over 5 eV, but those between two metals on one substrate didn't: they were 0.44 eV off against 0.38, though 70% of those measured at 0.2 eV or more had the right sign. The works were compared with those of 62 pairs, mostly from liquid drops on ceramics or glass and then raised by 28% (the median by which the solid metals' calculated surface energies exceed their liquids' measured surface tensions), and were 0.76 J/m² too high on average, most of all on nitrides, SiC and diamond, and their differences were worse than predicting none (1.04 against 0.54 J/m²). The dipole is unchecked. Where two metals' barriers were calculated to differ by 0.65 eV or more, the measured difference was typically a third of that, so a ranking of metals is the calculation's, and may not hold in real contacts. The 25 electron barriers that were calculated at 0.6 eV or less, with 1.5 eV or more for holes, were 0.5 eV too low on average. About a fifth of the library was added after this comparison: most of its magnets, ordered alloys and semimetals, every crystal of over 24 atoms, and those with Pr, Nd or a noble gas. Eleven electron barriers with those metals, seven of them Cr's, were then 0.77 eV off, or 0.43 without Cr on BN, which was 2.2 eV too low. Three more were stopped unfinished.", "properties": {"electron barrier": {"bar": "missed, with an error in a change of substrate of 0.63 eV, against a bar of 0.40 and 1.31 for predicting no change", "least_change_taken_as_resolved": "0.65 eV"}, "hole barrier": {"bar": "missed, with an error in a change of substrate of 0.80 eV, against a bar of 0.40 and 1.71 for predicting no change", "least_change_taken_as_resolved": "0.8 eV"}}, "failed": {"a barrier's change between two metals on one substrate": "an error of 0.44 eV, against a bar of 0.40 and 0.38 for predicting no change", "work of separation": "an error in a change of 1.04 J/m², against a bar of 0.45 and 0.54 for predicting no change"}}, "warnings": ["The 4f electrons of Lu are held in the core, as for a trivalent atom, by pslibrary's PAW files with an added f projector that was set by agreement with VASP.", "Only those faces of Lu₂O₃ that have small cells were tried, so it may have one of lower energy.", "Nothing tests how far the two crystals would react in time, or whether this interface could be grown. Other faces, endings or oxygen contents can give very different values."], "caution": "Some of these results are doubtful; see the notes after them.", "substrate": {"formula": "Lu2O3", "space_group": "Ia-3", "face": "(110)", "cells_in_the_ending": 1, "outer_planes_before_relaxing": "Lu₃O₃, LuO₃ at 0.4 Å, LuO₃ at 1.8 Å, Lu₃O₂ at 2.2 Å", "on_the_relaxed_bare_face": "each element's outermost atom lies at a depth of 0.0 Å for O and 0.1 Å for Lu", "hse06_gap_eV": 5.72, "r2scan_rvv10_gap_without_spin_orbit_coupling_eV": 4.64, "spin_orbit_coupling_included": true, "bare_ionisation_energy_eV": 6.0, "bare_electron_affinity_eV": 0.29}, "film": {"formula": "NbN", "space_group": "P-6m2", "face": "(10-10)", "cells_in_the_ending": 1, "outer_planes_before_relaxing": "N, Nb at 0.9 Å, N at 2.6 Å", "on_the_relaxed_bare_face": "each element's outermost atom lies at a depth of 0.0 Å for N and 0.6 Å for Nb", "note": "The lattice lengths are the unstrained crystal's, and the bare levels the strained film's.", "bare_work_function_eV": 5.6}, "fit": "9 cells of NbN(10-10) on 1 of Lu₂O₃(110), with [1-21-9] along [1-1-1], in 74.1 Å² and 190 atoms; the film is strained by +0.3% and −3.0% in the plane and +0.7% along its normal", "values": {"electron_barrier_eV": 2.27, "hole_barrier_eV": 3.44, "work_of_separation_J_per_m2": 1.42, "shortest_distance_across_A": 1.87, "interface_dipole_eV": 3.04}, "standard_errors": {}, "definitions": {"electron_barrier_eV": "The substrate's conduction edge less the Fermi level.", "hole_barrier_eV": "The Fermi level less the substrate's valence edge.", "work_of_separation_J_per_m2": "The energy to part the interface into two relaxed slabs, with the film still strained.", "shortest_distance_across_A": "The shortest distance between an atom of the substrate and one of the film.", "interface_dipole_eV": "How far joining raises the film's levels against the substrate's, from where a common vacuum level puts them."}, "search": ["the learned potential PET-MAD, with D3's dispersion, relaxed 32 placings of 2 pairs of endings, and has a work of separation of 1.55 J/m² for this one", "Lu₂O₃ ends, before relaxing and in one cell of its face, in Lu₃O₃, LuO₃ at 0.4 Å, LuO₃ at 1.8 Å, Lu₃O₂ at 2.2 Å", "NbN ends, before relaxing and in one cell of its face, in N, Nb at 0.9 Å, N at 2.6 Å"], "other_endings": ["in the same DFT with Lu₂O₃ ending in LuO₃, Lu₃O₂ at 0.4 Å, O at 0.6 Å, Lu₃O₃ at 2.0 Å, which ranks 0.11 J/m² behind: electron barrier 2.17 eV, hole barrier 3.55 eV, dipole +2.94 eV and work of separation 1.31 J/m², with a bare ionisation energy of 6.21 eV for Lu₂O₃ and Nb–O nearest across (its joined cell's furthest atom, of Nb, moved 1.08 Å)"], "bonding": "shortest distance across 1.87 Å (Nb–O, the film's atom first); contacts within 1.17 times their covalent radii and 0.7 Å of both atoms' shortest: Nb–O 2.7 per nm² at 1.87–1.95 Å, N–Lu 8.1 per nm² at 2.40–2.87 Å", "structure": {"cell_A": [[8.868, 0.0, 0.0], [-2.956, 8.36, 0.0], [0.0, 0.0, 43.2]], "symbols": "O Lu O O Lu Lu O O Lu O Lu O O O Lu Lu O O O Lu O Lu O O Lu Lu O O Lu O Lu O O O Lu Lu O O O Lu O Lu O O Lu Lu O O Lu O Lu O O O Lu Lu O O O Lu O Lu O O Lu Lu O O Lu O Lu O O O Lu Lu O O O Lu O Lu O O Lu Lu O O Lu O Lu O O O Lu Lu O O O Lu Nb N Nb N Nb N Nb N Nb N Nb N Nb N Nb N Nb N Nb N Nb N Nb N Nb N Nb N Nb N Nb N Nb N Nb N Nb N Nb N Nb N Nb N Nb N Nb N Nb N Nb N Nb N Nb N Nb N Nb N Nb N Nb N Nb N Nb N Nb N Nb N Nb N Nb N Nb N Nb N Nb N Nb N Nb N Nb N Nb N", "substrate_atoms": 100, "positions_from_the_learned_potential_A": [[0.83, 4.13, 6.56], [4.18, 0.21, 6.79], [3.72, 2.29, 6.64], [6.44, 5.72, 6.78], [1.49, 2.15, 6.96], [4.46, 6.32, 7.0], [2.37, 6.75, 6.8], [8.2, 1.87, 7.15], [-1.2, 4.03, 7.14], [2.19, 0.01, 7.18], [1.67, 5.17, 8.23], [5.08, 7.59, 8.51], [5.08, 0.77, 8.57], [3.91, 5.05, 8.54], [4.25, 2.89, 8.65], [-1.66, 7.02, 8.56], [6.37, 3.28, 8.81], [2.0, 3.0, 8.84], [-0.44, 5.22, 8.8], [7.23, 1.23, 8.91], [-0.72, 8.26, 10.16], [4.23, 6.41, 10.29], [1.97, 6.21, 10.24], [-0.43, 2.23, 10.43], [-1.47, 4.19, 10.51], [1.47, 8.36, 10.52], [6.36, 6.13, 10.58], [3.94, 2.16, 10.74], [1.69, 1.96, 10.73], [6.63, 0.07, 10.85], [-1.28, 7.18, 12.09], [6.36, 3.13, 12.17], [3.93, 5.41, 12.18], [-0.45, 5.08, 12.25], [1.67, 5.5, 12.33], [7.59, 1.32, 12.33], [1.98, 3.36, 12.41], [0.83, 7.59, 12.49], [0.83, 0.77, 12.5], [4.24, 3.27, 12.57], [3.79, 8.36, 13.82], [7.19, 4.32, 13.9], [-2.25, 6.5, 13.91], [3.66, 1.77, 14.06], [4.43, 6.27, 14.14], [1.48, 2.09, 14.14], [-0.7, 2.41, 14.23], [2.25, 6.04, 14.38], [1.67, 8.22, 14.38], [5.08, 4.18, 14.46], [7.59, 0.91, 15.71], [2.12, 3.41, 15.79], [-0.83, 4.95, 15.8], [0.97, 0.82, 15.87], [-1.67, 7.04, 15.95], [4.24, 2.86, 15.95], [0.45, 7.46, 16.03], [4.94, 7.13, 16.11], [5.46, 1.05, 16.12], [1.28, 5.36, 16.19], [5.21, 4.09, 17.44], [1.28, 2.23, 17.52], [7.9, 2.05, 17.53], [2.51, 6.41, 17.68], [4.43, -0.0, 17.76], [-1.48, 4.18, 17.76], [3.4, 1.95, 17.85], [-1.98, 6.31, 18.0], [4.63, 6.13, 18.0], [0.7, 4.27, 18.08], [4.61, 2.99, 19.38], [0.43, 7.32, 19.44], [1.0, 1.21, 19.43], [5.45, 0.9, 19.53], [7.56, 1.28, 19.58], [1.67, 5.53, 19.57], [4.96, 7.5, 19.66], [6.75, 3.43, 19.77], [3.77, 4.94, 19.71], [-1.67, 7.43, 19.83], [0.87, 4.24, 21.14], [4.24, 0.17, 21.23], [3.63, 2.33, 21.26], [6.7, 5.95, 21.42], [1.46, 2.1, 21.35], [4.44, 6.19, 21.44], [2.29, 6.63, 21.46], [8.16, 1.77, 21.59], [-1.26, 3.97, 21.63], [2.08, 0.06, 21.84], [1.81, 5.15, 22.93], [5.02, 7.55, 23.0], [5.12, 0.76, 23.04], [3.83, 4.72, 22.87], [4.48, 2.8, 23.38], [-1.84, 7.15, 23.19], [6.49, 3.18, 23.16], [1.18, 3.02, 23.43], [-0.19, 5.77, 23.58], [7.13, 1.05, 23.43], [6.2, 4.91, 36.64], [4.39, 5.84, 35.78], [5.7, 6.31, 34.09], [3.9, 7.24, 33.22], [6.2, 4.91, 31.51], [4.39, 5.84, 30.65], [5.72, 6.3, 28.94], [3.9, 7.24, 28.09], [5.2, 7.69, 26.32], [4.4, 5.83, 25.75], [7.18, 2.13, 36.64], [5.37, 3.05, 35.78], [6.69, 3.52, 34.09], [4.88, 4.45, 33.22], [7.18, 2.13, 31.51], [5.38, 3.06, 30.65], [6.7, 3.52, 28.95], [4.89, 4.45, 28.11], [6.21, 4.92, 26.38], [5.37, 3.06, 25.7], [5.21, 7.7, 36.64], [6.36, 0.27, 35.78], [7.67, 0.73, 34.09], [5.87, 1.66, 33.22], [5.21, 7.7, 31.51], [6.36, 0.27, 30.65], [7.68, 0.74, 28.95], [5.87, 1.66, 28.1], [7.24, 2.16, 26.44], [6.4, 0.3, 25.67], [3.57, 3.99, 36.64], [1.76, 4.91, 35.78], [3.08, 5.38, 34.09], [1.27, 6.31, 33.22], [3.57, 3.99, 31.51], [1.76, 4.91, 30.65], [3.07, 5.37, 28.94], [1.3, 6.3, 28.1], [2.57, 6.75, 26.37], [1.85, 4.95, 25.44], [4.56, 1.2, 36.64], [2.75, 2.13, 35.78], [4.06, 2.59, 34.09], [2.25, 3.52, 33.22], [4.55, 1.2, 31.51], [2.75, 2.13, 30.65], [4.05, 2.59, 28.94], [2.28, 3.54, 28.12], [3.55, 3.99, 26.39], [2.84, 2.1, 25.56], [2.59, 6.77, 36.64], [0.78, 7.7, 35.78], [2.09, 8.17, 34.09], [3.24, 0.73, 33.22], [2.58, 6.77, 31.51], [0.78, 7.7, 30.65], [2.09, 8.15, 28.94], [3.23, 0.73, 28.07], [4.59, 1.19, 26.35], [0.77, 7.71, 25.65], [0.94, 3.06, 36.64], [-0.87, 3.98, 35.78], [0.45, 4.45, 34.09], [-1.36, 5.38, 33.22], [0.94, 3.06, 31.51], [-0.86, 3.99, 30.65], [0.45, 4.45, 28.9], [-1.39, 5.37, 28.12], [-0.04, 5.85, 25.5], [-0.81, 3.94, 25.69], [1.93, 0.27, 36.64], [0.12, 1.2, 35.78], [1.43, 1.66, 34.09], [-0.37, 2.59, 33.22], [1.93, 0.27, 31.51], [0.12, 1.2, 30.65], [1.43, 1.68, 28.92], [-0.4, 2.57, 28.17], [1.0, 2.96, 25.27], [0.1, 1.15, 25.51], [-0.04, 5.84, 36.64], [-1.85, 6.77, 35.78], [-0.54, 7.24, 34.09], [-2.34, 8.17, 33.22], [-0.04, 5.84, 31.51], [-1.85, 6.77, 30.65], [-0.53, 7.22, 28.91], [-2.32, 8.18, 28.06], [1.94, 0.27, 26.34], [-1.89, 6.81, 25.55]], "relaxed_positions_A": [[0.83, 4.13, 6.56], [4.18, 0.21, 6.79], [3.72, 2.29, 6.64], [6.44, 5.72, 6.78], [1.49, 2.15, 6.96], [4.46, 6.32, 7.0], [2.37, 6.75, 6.8], [8.2, 1.87, 7.15], [-1.2, 4.03, 7.14], [2.19, 0.01, 7.18], [1.67, 5.17, 8.23], [5.08, 7.59, 8.51], [5.08, 0.77, 8.57], [3.91, 5.05, 8.54], [4.25, 2.89, 8.65], [-1.66, 7.02, 8.56], [6.37, 3.28, 8.81], [2.0, 3.0, 8.84], [-0.44, 5.22, 8.8], [7.23, 1.23, 8.91], [-0.72, 8.26, 10.16], [4.23, 6.41, 10.29], [1.97, 6.21, 10.24], [-0.43, 2.23, 10.43], [-1.47, 4.19, 10.51], [1.47, 8.36, 10.52], [6.36, 6.13, 10.58], [3.94, 2.16, 10.74], [1.69, 1.96, 10.73], [6.63, 0.07, 10.85], [-1.28, 7.18, 12.09], [6.36, 3.13, 12.17], [3.93, 5.41, 12.18], [-0.45, 5.08, 12.25], [1.67, 5.5, 12.33], [7.59, 1.32, 12.33], [1.98, 3.36, 12.41], [0.83, 7.59, 12.49], [0.83, 0.77, 12.5], [4.24, 3.27, 12.57], [3.79, 8.36, 13.82], [7.19, 4.32, 13.9], [-2.25, 6.5, 13.91], [3.66, 1.77, 14.06], [4.43, 6.27, 14.14], [1.48, 2.09, 14.14], [-0.7, 2.41, 14.23], [2.25, 6.04, 14.38], [1.67, 8.22, 14.38], [5.08, 4.18, 14.46], [7.59, 0.91, 15.71], [2.12, 3.41, 15.79], [-0.83, 4.95, 15.8], [0.97, 0.82, 15.87], [-1.67, 7.04, 15.95], [4.24, 2.86, 15.95], [0.45, 7.46, 16.03], [4.94, 7.13, 16.11], [5.46, 1.05, 16.12], [1.28, 5.36, 16.19], [5.21, 4.09, 17.44], [1.28, 2.23, 17.52], [7.9, 2.05, 17.53], [2.51, 6.41, 17.68], [4.43, 0.0, 17.76], [-1.48, 4.18, 17.76], [3.4, 1.95, 17.85], [-1.98, 6.31, 18.0], [4.63, 6.13, 18.0], [0.7, 4.27, 18.08], [4.62, 2.99, 19.36], [0.44, 7.33, 19.42], [0.99, 1.21, 19.4], [5.45, 0.91, 19.5], [7.57, 1.28, 19.55], [1.69, 5.54, 19.55], [4.97, 7.51, 19.64], [6.75, 3.42, 19.74], [3.78, 4.95, 19.68], [-1.68, 7.45, 19.8], [0.88, 4.23, 21.08], [4.23, 0.17, 21.19], [3.63, 2.32, 21.2], [6.68, 5.94, 21.36], [1.47, 2.09, 21.32], [4.44, 6.2, 21.39], [2.29, 6.63, 21.42], [8.18, 1.8, 21.54], [-1.24, 3.99, 21.59], [2.08, 0.05, 21.77], [1.81, 5.13, 22.85], [5.04, 7.58, 22.91], [5.17, 0.81, 22.95], [3.83, 4.72, 22.77], [4.51, 2.83, 23.29], [-1.82, 7.13, 23.1], [6.51, 3.19, 23.11], [1.22, 3.0, 23.35], [-0.18, 5.76, 23.48], [7.17, 1.07, 23.35], [6.19, 4.9, 36.59], [4.39, 5.83, 35.73], [5.7, 6.29, 34.04], [3.89, 7.22, 33.18], [6.19, 4.9, 31.46], [4.39, 5.83, 30.6], [5.71, 6.29, 28.91], [3.89, 7.22, 28.04], [5.21, 7.68, 26.28], [4.42, 5.82, 25.74], [7.18, 2.11, 36.59], [5.37, 3.04, 35.73], [6.69, 3.5, 34.04], [4.88, 4.43, 33.18], [7.18, 2.11, 31.46], [5.37, 3.04, 30.6], [6.69, 3.51, 28.92], [4.88, 4.44, 28.07], [6.24, 4.92, 26.36], [5.37, 3.06, 25.69], [5.21, 7.69, 36.59], [6.36, 0.25, 35.73], [7.67, 0.72, 34.04], [5.86, 1.65, 33.18], [5.21, 7.69, 31.46], [6.36, 0.25, 30.6], [7.67, 0.72, 28.91], [5.87, 1.65, 28.05], [7.27, 2.15, 26.42], [6.41, 0.3, 25.65], [3.57, 3.97, 36.59], [1.76, 4.9, 35.73], [3.07, 5.36, 34.04], [1.26, 6.29, 33.18], [3.57, 3.97, 31.46], [1.76, 4.9, 30.6], [3.07, 5.37, 28.91], [1.31, 6.29, 28.06], [2.58, 6.75, 26.33], [1.88, 4.95, 25.38], [4.55, 1.18, 36.59], [2.74, 2.11, 35.73], [4.06, 2.58, 34.04], [2.25, 3.5, 33.18], [4.55, 1.18, 31.46], [2.74, 2.11, 30.6], [4.05, 2.58, 28.91], [2.29, 3.53, 28.08], [3.56, 3.98, 26.37], [2.85, 2.1, 25.52], [2.58, 6.76, 36.59], [0.77, 7.68, 35.73], [2.09, 8.15, 34.04], [3.24, 0.72, 33.18], [2.58, 6.76, 31.46], [0.77, 7.69, 30.6], [2.09, 8.14, 28.9], [3.23, 0.72, 28.02], [4.59, 1.18, 26.31], [0.79, 7.71, 25.61], [0.94, 3.04, 36.59], [-0.87, 3.97, 35.73], [0.44, 4.43, 34.04], [-1.36, 5.36, 33.18], [0.94, 3.04, 31.46], [-0.87, 3.97, 30.6], [0.45, 4.43, 28.86], [-1.41, 5.35, 28.11], [-0.03, 5.83, 25.43], [-0.78, 3.94, 25.7], [1.93, 0.25, 36.59], [0.12, 1.18, 35.73], [1.43, 1.65, 34.04], [-0.38, 2.58, 33.18], [1.92, 0.25, 31.46], [0.12, 1.18, 30.6], [1.43, 1.66, 28.86], [-0.42, 2.56, 28.15], [1.02, 2.97, 25.2], [0.1, 1.15, 25.44], [-0.05, 5.83, 36.59], [-1.85, 6.75, 35.73], [-0.54, 7.22, 34.04], [-2.35, 8.15, 33.18], [-0.05, 5.83, 31.46], [-1.85, 6.76, 30.6], [-0.53, 7.2, 28.85], [-2.32, 8.16, 28.0], [1.96, 0.26, 26.28], [-1.88, 6.79, 25.47]], "largest_force_eV_per_A": 0.009}, "notes_on_the_results": {"known_limit": "Against measurements of liquid metals on crystals with a gap, this method's works of separation did worse than predicting no change. They are those of ideal, clean faces, and can be many times the measured ones, above all on diamond, SiC and nitrides. Where our DFT code holds a lanthanide's 4f shell in the core, it uses pslibrary's PAW files with an added f projector. That projector was set by agreement with VASP, so a repeat in VASP isn't wholly independent. "}, "run_times": ["structure search with the learned potential PET-MAD and D3 (190 atoms): 441 s on 16 vCPUs (AMD EPYC).", "r²SCAN+rVV10 potentials and edges of a bulk crystal in our DFT code (40 atoms): 13 s on 16 vCPUs (AMD EPYC).", "HSE06 band edges of a bulk crystal in our DFT code (40 atoms): 102 s on 60 vCPUs (AMD EPYC).", "r²SCAN+rVV10 relaxation of a slab in our DFT code, 4 runs (100 to 190 atoms): 168 to 3,767 s each on 16 vCPUs (AMD EPYC).", "r²SCAN+rVV10 single point of a slab in our DFT code, 4 runs (100 to 190 atoms): 233 to 4,506 s each on 16 vCPUs (AMD EPYC).", "r²SCAN+rVV10 relaxation of a slab in our DFT code (90 atoms): 74 s on 16 vCPUs (AMD EPYC).", "r²SCAN+rVV10 single point of a slab in our DFT code (90 atoms): 60 s on 16 vCPUs (AMD EPYC)."]}